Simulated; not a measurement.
{"formula": "AgSeF5", "space_group": "Pnma", "property": "Bader charges", "method": {"name": "r²SCAN+rVV10, with Bader's analysis of the density", "program": "our DFT code", "known_error": "In our tests on over 100 crystals, our DFT code's and VASP's mean charges of an element differed by 0.01 e in the median, and by about 0.3 e at most, in perchlorates, where our DFT code's match a calculation with all the electrons."}, "notes": ["A Bader charge is not an oxidation state: in a salt it's usually smaller, and in an alloy it also counts how the atoms share the space.", "Our own script averages the atoms' charges, and gives any maximum of the density on a bond between two like atoms of a non-metal or metalloid to those atoms.", "The remaining notes are on the crystal's structure and ground state.", "r²SCAN+rVV10 puts Cu's and Ag's filled d levels too high, so such a compound's gap is typically 1 to 2 eV too narrow, and can close."], "values": {"mean_charges_e": {"Ag": 0.85, "Se": 2.43, "F": -0.66}, "mean_basin_volumes_Å3": {"Ag": 17.9, "Se": 11.6, "F": 12.9}}, "structure": {"cell": {"a": 15.586, "b": 5.551, "c": 4.358}, "sites": [["Ag", "4c", 0.0617, 0.25, 0.2156], ["Se", "4c", 0.3469, 0.25, 0.0699], ["F", "4c", 0.4324, 0.25, 0.8093], ["F", "8d", 0.082, 0.5083, 0.7524], ["F", "8d", 0.195, 0.5174, 0.3152]], "relaxed_in": "r²SCAN+rVV10", "starting_structure": "a guess, made by putting other elements into another crystal's structure, and relaxing or resizing it with learned potentials"}, "ground_state": {"method": "r²SCAN+rVV10", "program": "our DFT code", "energy_above_hull_meV_per_atom": 0, "magnetic_order": "none"}, "notes_on_the_results": {"notes": ["The remaining notes are on the crystal's structure and ground state.", "An estimate puts this formula's other structure higher. It rests on a stored DFT result in our DFT code's r²SCAN, shifted by a fit to the scale of our DFT code's r²SCAN+rVV10. Only the shift depends on a structure that a learned potential relaxed."]}, "run_times": {"this_property": ["Our DFT code, r²SCAN+rVV10 single point with Bader charges (28 atoms, 112 k-points): 25 s on 16 vCPUs (Intel Xeon)."]}}